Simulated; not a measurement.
{"series": "Adsorption of trimethylsilyl compounds, Me3SiX, on amorphous Al₂O₃ with 7.2 OH per nm²", "what_changes": "the group X", "about": "These values are gathered from the members' own records, and the series may have further members that aren't given here. A pair of members is compared in the methods that have both. The methods disagree on it if two put it in opposite orders, each by more than any stated margin, and it's otherwise too close to tell if one is within that margin. Signs are counted likewise. A percentage is null where the mean size is within the margin. Agreement between methods doesn't show that they're right.", "quantities": [{"quantity": "adsorption energy, in eV", "methods_and_checks": ["Plane-wave PAW DFT, with one adsorbate in a periodic slab's cell. A learned potential proposed the poses, r²SCAN+rVV10 relaxed the best, and the other functionals took its lowest structure, which they relaxed again on metals and left as it was elsewhere, so another form may be lower in them. Each value is for the lowest structure found in which the adsorbate stays whole, counted from the clean slab and the free adsorbate, and is negative for binding. A member that reacted in every start, or in effect in its lowest structure, is missing. Reactions weren't searched for and no barrier was calculated, so a member with no remark on a lower product may be only metastable too. Members can also differ in their cell, as each one's coverage shows, and unlike surfaces in their slab's thickness and in how fully they're ended."], "members": [{"member": "SiHMe3", "note": "0.9 per nm²; no bond to the surface; counted from a metastable form of the clean slab; its class is unchecked against measurements", "r²SCAN+rVV10": -0.59, "rev-vdW-DF2": -0.5, "RPBE-D3": -0.57, "HSE06-D3": -0.69, "ωB97M-V": -0.65}, {"member": "SiMe4", "note": "0.9 per nm²; no bond to the surface; counted from a metastable form of the clean slab; its class is unchecked against measurements", "r²SCAN+rVV10": -0.56, "rev-vdW-DF2": -0.49, "RPBE-D3": -0.57, "HSE06-D3": -0.69, "ωB97M-V": -0.6}, {"member": "SiMe3F", "note": "0.9 per nm²; F bonded to the surface's Al at 1.98 Å; counted from a metastable form of the clean slab; its class is unchecked against measurements", "r²SCAN+rVV10": -0.83, "rev-vdW-DF2": -0.71, "RPBE-D3": -0.69, "HSE06-D3": -0.85, "ωB97M-V": -0.87}, {"member": "SiMe3Cl", "note": "0.9 per nm²; hydrogen-bonded; counted from a metastable form of the clean slab; the search also met a lower product of a reaction, at -1.61 eV in r²SCAN+rVV10; its class is unchecked against measurements", "r²SCAN+rVV10": -0.71, "rev-vdW-DF2": -0.62, "RPBE-D3": -0.68, "HSE06-D3": -0.84, "ωB97M-V": -0.77}, {"member": "SiMe3(OH)", "note": "0.9 per nm²; O bonded to the surface's Al at 1.97 Å; counted from a metastable form of the clean slab; its class is unchecked against measurements", "r²SCAN+rVV10": -1.25, "rev-vdW-DF2": -1.11, "RPBE-D3": -1.11, "HSE06-D3": -1.3, "ωB97M-V": -1.3}, {"member": "SiMe3(OMe)", "note": "0.9 per nm²; O bonded to the surface's Al at 1.98 Å; counted from a metastable form of the clean slab; its class is unchecked against measurements", "r²SCAN+rVV10": -1.19, "rev-vdW-DF2": -1.05, "RPBE-D3": -1.06, "HSE06-D3": -1.17, "ωB97M-V": -1.28}, {"member": "SiMe3(OEt)", "note": "0.9 per nm²; O bonded to the surface's Al at 1.99 Å; counted from a metastable form of the clean slab; its class is unchecked against measurements", "r²SCAN+rVV10": -1.2, "rev-vdW-DF2": -1.06, "RPBE-D3": -1.1, "HSE06-D3": -1.21, "ωB97M-V": -1.31}, {"member": "SiMe3(NMe2)", "note": "0.9 per nm²; N bonded to the surface's Al at 2.12 Å; counted from a metastable form of the clean slab; its class is unchecked against measurements", "r²SCAN+rVV10": -1.18, "rev-vdW-DF2": -1.04, "RPBE-D3": -1.13, "HSE06-D3": -1.15, "ωB97M-V": -1.3}, {"member": "SiMe3(NEt2)", "note": "0.9 per nm²; hydrogen-bonded; counted from a metastable form of the clean slab; its class is unchecked against measurements", "r²SCAN+rVV10": -1.1, "rev-vdW-DF2": -1.0, "RPBE-D3": -1.13, "HSE06-D3": -1.19, "ωB97M-V": -1.11}, {"member": "SiMe3(NC4H8)", "note": "0.9 per nm²; N bonded to the surface's Al at 2.11 Å, with 1 Al–O bond of the slab opened; counted from a metastable form of the clean slab; its class is unchecked against measurements", "r²SCAN+rVV10": -1.2, "rev-vdW-DF2": -1.07, "RPBE-D3": -1.18, "HSE06-D3": -1.22, "ωB97M-V": -1.36}, {"member": "SiMe3(NHSiMe3)", "note": "0.5 per nm²; hydrogen-bonded; counted from a metastable form of the clean slab; its class is unchecked against measurements", "r²SCAN+rVV10": -1.08, "rev-vdW-DF2": -0.94, "RPBE-D3": -1.06, "HSE06-D3": -1.22, "ωB97M-V": -1.14}], "agreement": {"margin": 0.05, "all methods": {"on_each_member's_sign": {"agree": 11, "disagree": 0}, "on_each_pair's_order": {"agree": 32, "disagree": 3, "too_close_to_tell": 20}}, "rev-vdW-DF2 against r²SCAN+rVV10": {"on_each_member's_sign": {"agree": 11, "disagree": 0}, "on_each_pair's_order": {"agree": 43, "disagree": 0, "too_close_to_tell": 12}, "mean_difference": 0.118, "mean_absolute_difference_as_percent_of_the_mean_size": 11.9, "mean_absolute_difference_in_changes_between_members_as_percent_of_their_mean_size": 9.8}, "RPBE-D3 against r²SCAN+rVV10": {"on_each_member's_sign": {"agree": 11, "disagree": 0}, "on_each_pair's_order": {"agree": 34, "disagree": 1, "too_close_to_tell": 20}, "mean_difference": 0.0555, "mean_absolute_difference_as_percent_of_the_mean_size": 6.3, "mean_absolute_difference_in_changes_between_members_as_percent_of_their_mean_size": 24.1}, "HSE06-D3 against r²SCAN+rVV10": {"on_each_member's_sign": {"agree": 11, "disagree": 0}, "on_each_pair's_order": {"agree": 36, "disagree": 1, "too_close_to_tell": 18}, "mean_difference": -0.0582, "mean_absolute_difference_as_percent_of_the_mean_size": 6.8, "mean_absolute_difference_in_changes_between_members_as_percent_of_their_mean_size": 24.9}, "ωB97M-V against r²SCAN+rVV10": {"on_each_member's_sign": {"agree": 11, "disagree": 0}, "on_each_pair's_order": {"agree": 43, "disagree": 0, "too_close_to_tell": 12}, "mean_difference": -0.0727, "mean_absolute_difference_as_percent_of_the_mean_size": 7.3, "mean_absolute_difference_in_changes_between_members_as_percent_of_their_mean_size": 16.6}}}]}